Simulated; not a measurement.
{"subject": "Diffusion of the Sc interstitial along the coincidence interface of Al3Sc(111) with N-terminated WC-type TaN(0001)", "series": ["Interstitials diffusing along the coincidence interface of Al3Sc(111) with N-terminated WC-type TaN(0001), in which the moving element changes", "Diffusion of the Sc interstitial along interfaces of Al3Sc (L12), in which the liner or cap changes"], "method": "Plane-wave PAW r²SCAN, at a cutoff of 510 eV, with no spin–orbit coupling, zero-point energy, tunnelling or entropy. The periodic cell has 156 sites and one defect, 10.0 Å from its images. Its size is fixed, as are the atoms at its second interface, 13.1 Å away through the Al3Sc and 9.9 Å on the other side. The perfect crystal's cell has 108 sites, and meshes that are about as dense. A learned potential proposed the defect's forms and the hops between them, some of several atoms at once, from 4.5 Å into the Al3Sc, where heights are negative, to 1.0 Å beyond the interface. An optimiser of ours then relaxed on r²SCAN's forces the forms that might be lowest, and the forms and saddles of the lowest routes, aiming at 0.03 eV/Å, on 4 k-points and with a Gaussian smearing of 0.25 eV. Those runs had no spin. Hops in which atoms pass from site to site in a ring round the cell, or that take an antisite about half its width from the rest of the defect, were left out. Each relaxed hop was traced from end to end, in steps that move no atom by more than about 1 Å, so a short one may have no points but its ends and its top. No frequencies were calculated. Each energy is a single point on 28 k-points, with a search for lower electronic states, extrapolated from a smearing of 0.15 eV. There the program solves a few k-points and interpolates to the rest, and the search's trials take a coarser mesh. The other methods are such single points on r²SCAN's deciding structures, on 28 k-points, scaled to their own volume of Al3Sc: PBEsol (480 eV, lengths × 0.9961) and RPBE (480 eV, lengths × 1.0128). Lengths, charges and moments are r²SCAN's. A route is a chain of hops that carries the defect on without end, at least partly along the named direction, and its migration barrier is its highest point over that defect's lowest form. Forms with Sc on the other element's site, beside an extra atom of that, were sought too, and a barrier counts from one if it's lowest. Hops to them weren't sought systematically, though any that turned up count, and that atom wasn't followed away. The hops of the perfect crystal's lowest route were also offered to the search at the interface, wherever their Sc atom lies in that zone. The other element's atoms may move up to about 4 Å deeper, and forms with one well past the grain's middle were set aside. The clean interface has the crystal's composition, and a strongly bound defect may mean that a real one doesn't. Each migration barrier counts from the lowest state in its own cell, so where the interface binds the mover it can have a higher one than the crystal and still carry more.", "known_errors": "In random cases without a gap, a second search, twice as hard and on another potential, changed the easiest direction's value by 0.03 eV on average (2% of the mean value), and by over 0.1 eV in 4 of 32, and the other direction's by 0.02 eV on average (1% of the mean value), and by over 0.1 eV in 3 of 32. In tests, mostly of metals' grain boundaries, a new search in a cell of about twice the area changed the easiest direction's value by 0.15 eV on average (8% of the mean value), and by over 0.1 eV in 7 of 12, and the other direction's by 0.13 eV on average (6% of the mean value), and by over 0.1 eV in 3 of 11. One ordered boundary or interface at 0 K isn't a real one, which is more disordered and has many routes.", "lab_check": "This sort missed its lab check, of activation energies along wires' interfaces. Differences between liners or caps were off by 0.39 eV, or 128% of their measured size. Real liners and caps are often amorphous, and ours are crystals.", "clean_interface": {"method": "r²SCAN", "surface_cells_of_wire_and_partner": [1, 4], "angle_between_their_shortest_lattice_vectors_deg": 0.0, "wire_strain_percent": 0, "partner_principal_strains_percent": [-1.6, -1.6], "wire_thickness_A": 13.1, "partner_thickness_A": 9.9, "wire_atoms_in_a_full_layer": 12, "wire_atoms_added_at_the_interface": 0, "wires_outer_layers": [{"atoms": 12, "spacing_from_the_partners_first_layer_A": 1.2}], "pairs_across_the_interface": {"Al-N": {"shortest_A": 2.01, "within_2.3_A": {"pairs_per_nm2": 31.1, "mean_A": 2.02}}, "Al-Ta": {"shortest_A": 3.06, "within_3.49_A": {"pairs_per_nm2": 31.1, "mean_A": 3.08}}, "Sc-N": {"shortest_A": 2.17, "within_2.89_A": {"pairs_per_nm2": 10.4, "mean_A": 2.17}}, "Sc-Ta": {"shortest_A": 3.2, "within_4.08_A": {"pairs_per_nm2": 10.4, "mean_A": 3.2}}}, "work_of_parting_one_layer_within_the_wire_J_m2": 2.63, "found_by": "learned potentials' searches over translations and the number of the wire's formula units, with the lowest forms relaxed in r²SCAN. The orientation and termination were chosen, and the interface was kept sharp."}, "doubts": ["Some of these results are doubtful; see the notes after them."], "in_the_perfect_crystal": [{"defect": "the Sc interstitial", "searched": {"PET-MAD": {"starts": 156, "forms": 12, "paths": 297}, "r²SCAN": {"forms": 9, "paths": 2, "further_tops_looked_at": 6}}, "forms": [{"form": "A", "antisites": ["Sc on Al"], "atoms_between_sites": ["Al", "Al"], "Sc_atom_farthest_off_a_site": {"neighbours_A": {"Al": [2.83, 2.94, 2.94, 2.95, 2.95, 2.96, 2.96, 2.96, 2.97], "Sc": [3.01, 3.01, 3.02, 3.02]}, "next_atom_beyond_those_A": 4.12, "Voronoi_volume_A3": 17.9, "from_the_nearest_Sc_site_A": 2.89}, "host_atoms_well_off_their_sites": 2, "over_the_lowest_form_eV": {"r²SCAN": 0.0}}, {"form": "B", "antisites": ["Sc on Al"], "atoms_between_sites": ["Al"], "Sc_atom_farthest_off_a_site": {"neighbours_A": {"Al": [2.92, 2.92, 2.92, 2.92, 2.92, 2.92, 2.92, 2.92], "Sc": [3.0, 3.01, 3.01, 3.01]}, "next_atom_beyond_those_A": 3.55, "Voronoi_volume_A3": 18.0, "from_the_nearest_Sc_site_A": 2.89}, "host_atoms_well_off_their_sites": 2, "over_the_lowest_form_eV": {"r²SCAN": 0.13}}, {"form": "C", "atoms_between_sites": ["Sc"], "Sc_atom_farthest_off_a_site": {"neighbours_A": {"Al": [2.58, 2.58, 2.58, 2.58, 2.59, 2.59]}, "next_atom_beyond_those_A": 3.45, "Voronoi_volume_A3": 16.3, "from_the_nearest_Sc_site_A": 3.54}, "host_atoms_well_off_their_sites": 1, "over_the_lowest_form_eV": {"r²SCAN": 0.26}}, {"form": "D", "antisites": ["Sc on Al"], "atoms_between_sites": ["Al", "Al"], "Sc_atom_farthest_off_a_site": {"neighbours_A": {"Al": [2.89, 2.89, 2.89, 2.9, 2.9, 2.9, 2.93, 2.93], "Sc": [2.97, 2.97, 2.98, 2.98]}, "next_atom_beyond_those_A": 3.98, "Voronoi_volume_A3": 17.7, "from_the_nearest_Sc_site_A": 2.89}, "host_atoms_well_off_their_sites": 1, "over_the_lowest_form_eV": {"r²SCAN": 0.41}}, {"form": "E", "antisites": ["Sc on Al"], "atoms_between_sites": ["Al", "Al"], "Sc_atom_farthest_off_a_site": {"neighbours_A": {"Al": [2.87, 2.87, 2.88, 2.88, 2.91, 2.91, 2.91, 2.91], "Sc": [2.97, 2.97, 3.0, 3.09]}, "next_atom_beyond_those_A": 4.05, "Voronoi_volume_A3": 17.7, "from_the_nearest_Sc_site_A": 2.87}, "host_atoms_well_off_their_sites": 1, "over_the_lowest_form_eV": {"r²SCAN": 0.45}}, {"form": "F", "antisites": ["Sc on Al"], "atoms_between_sites": ["Al", "Al"], "Sc_atom_farthest_off_a_site": {"neighbours_A": {"Al": [2.83, 2.83, 2.88, 2.88, 2.91, 2.91, 2.91, 2.91], "Sc": [2.94, 2.94, 3.01, 3.02]}, "next_atom_beyond_those_A": 3.96, "Voronoi_volume_A3": 17.5, "from_the_nearest_Sc_site_A": 2.85}, "host_atoms_well_off_their_sites": 1, "over_the_lowest_form_eV": {"r²SCAN": 0.46}}, {"form": "G", "antisites": ["Sc on Al"], "atoms_between_sites": ["Al", "Al"], "Sc_atom_farthest_off_a_site": {"neighbours_A": {"Al": [2.8, 2.86, 2.87, 2.88, 2.89, 2.91, 2.92, 2.96], "Sc": [2.95, 2.96, 3.0, 3.07]}, "next_atom_beyond_those_A": 4.02, "Voronoi_volume_A3": 17.6, "from_the_nearest_Sc_site_A": 2.86}, "host_atoms_well_off_their_sites": 2, "over_the_lowest_form_eV": {"r²SCAN": 0.47}}, {"form": "H", "antisites": ["Sc on Al"], "atoms_between_sites": ["Al", "Al"], "Sc_atom_farthest_off_a_site": {"neighbours_A": {"Al": [2.87, 2.87, 2.9, 2.9, 2.91, 2.91, 2.91, 2.91], "Sc": [2.97, 2.97, 2.97, 2.98]}, "next_atom_beyond_those_A": 4.04, "Voronoi_volume_A3": 17.6, "from_the_nearest_Sc_site_A": 2.88}, "host_atoms_well_off_their_sites": 2, "over_the_lowest_form_eV": {"r²SCAN": 0.49}}], "main_hops": [{"hop": 1, "between_forms": ["A", "F"], "atoms_that_move_A": [["Al", 1.93], ["Al", 1.92], ["Al", 1.17], ["Al", 1.14]], "Al_at_the_top": {"neighbours_A": {"Al": [2.41, 2.45, 2.49, 2.49, 2.8], "Sc": [2.63, 2.93, 2.93]}, "next_atom_beyond_those_A": 3.27, "Voronoi_volume_A3": 14.9}, "top_over_its_two_ends_eV": {"r²SCAN": [0.66, 0.2]}, "top_over_the_lowest_form_eV": {"r²SCAN": 0.66}}, {"hop": 2, "between_forms": ["A", "C"], "atoms_that_move_A": [["Al", 2.39], ["Sc", 2.14], ["Al", 1.23]], "Al_at_the_top": {"neighbours_A": {"Al": [2.5, 2.5, 2.51, 2.51, 2.57], "Sc": [2.76]}, "next_atom_beyond_those_A": 3.42, "Voronoi_volume_A3": 16.1}, "top_over_its_two_ends_eV": {"r²SCAN": [0.8, 0.54]}, "top_over_the_lowest_form_eV": {"r²SCAN": 0.8}}], "lowest_route_in_any_direction": {"hops_in_a_repeat": 4, "repeat_A": 4.09, "highest_hop": 2, "migration_barrier_eV": {"r²SCAN": 0.8, "PBEsol": 0.82, "RPBE": 0.79}}}], "at_the_interface": [{"defect": "the Sc interstitial", "searched": {"PET-MAD": {"starts": 258, "forms": 56, "paths": 771}, "r²SCAN": {"forms": 12, "paths": 8, "further_tops_looked_at": 5}}, "forms": [{"form": "A", "antisites": ["Sc on Al"], "atoms_between_sites": ["Al"], "Sc_atom_farthest_off_a_site": {"height_A": -0.59, "neighbours_A": {"N": [2.12, 2.12, 2.13]}, "next_atom_beyond_those_A": 2.88, "Voronoi_volume_A3": 13.9, "from_the_nearest_Sc_site_A": 2.89}, "host_atoms_well_off_their_sites": 2, "over_the_lowest_form_eV": {"r²SCAN": 0.0}}, {"form": "B", "antisites": ["Sc on Al"], "atoms_between_sites": ["Al"], "Sc_atom_farthest_off_a_site": {"height_A": -0.52, "neighbours_A": {"N": [2.08, 2.09, 2.11]}, "next_atom_beyond_those_A": 2.76, "Voronoi_volume_A3": 13.3, "from_the_nearest_Sc_site_A": 2.88}, "host_atoms_well_off_their_sites": 2, "over_the_lowest_form_eV": {"r²SCAN": 0.23}}, {"form": "C", "atoms_between_sites": ["Sc"], "Sc_atom_farthest_off_a_site": {"height_A": -4.13, "neighbours_A": {"Al": [2.6, 2.6, 2.6, 2.6, 2.6, 2.6]}, "next_atom_beyond_those_A": 3.32, "Voronoi_volume_A3": 16.5, "from_the_nearest_Sc_site_A": 3.42}, "host_atoms_well_off_their_sites": 1, "over_the_lowest_form_eV": {"r²SCAN": 1.66}}, {"form": "D", "antisites": ["Sc on Al"], "atoms_between_sites": ["Al"], "Sc_atom_farthest_off_a_site": {"height_A": -2.99, "neighbours_A": {"Al": [2.7, 2.83, 2.84, 2.86, 2.86, 2.87, 2.98, 2.99], "Sc": [2.89, 2.99, 3.01, 3.06]}, "next_atom_beyond_those_A": 3.96, "Voronoi_volume_A3": 17.3, "from_the_nearest_Sc_site_A": 2.79, "moment_muB": 0.22}, "host_atoms_well_off_their_sites": 2, "over_the_lowest_form_eV": {"r²SCAN": 1.77}}, {"form": "E", "antisites": ["Sc on Al"], "atoms_between_sites": ["Al"], "Sc_atom_farthest_off_a_site": {"height_A": -2.99, "neighbours_A": {"Al": [2.7, 2.83, 2.84, 2.86, 2.86, 2.87, 2.97, 2.99], "Sc": [2.89, 2.99, 3.01, 3.06]}, "next_atom_beyond_those_A": 3.96, "Voronoi_volume_A3": 17.3, "from_the_nearest_Sc_site_A": 2.79, "moment_muB": 0.21}, "host_atoms_well_off_their_sites": 2, "over_the_lowest_form_eV": {"r²SCAN": 1.77}}, {"form": "F", "antisites": ["Sc on Al"], "atoms_between_sites": ["Al", "Al", "Al"], "Sc_atom_farthest_off_a_site": {"height_A": -2.97, "neighbours_A": {"Al": [2.7, 2.72, 2.74, 2.83, 2.92, 2.93, 2.96, 3.1], "Sc": [2.92, 2.97, 2.99, 3.11]}, "next_atom_beyond_those_A": 3.87, "Voronoi_volume_A3": 17.2, "from_the_nearest_Sc_site_A": 2.77, "moment_muB": 0.19}, "host_atoms_well_off_their_sites": 2, "over_the_lowest_form_eV": {"r²SCAN": 1.83}}, {"form": "G", "antisites": ["Sc on Al"], "atoms_between_sites": ["Al", "Al"], "Sc_atom_farthest_off_a_site": {"height_A": -3.0, "neighbours_A": {"Al": [2.8, 2.87, 2.87, 2.93, 2.93, 3.04, 3.04, 3.11, 3.11], "Sc": [2.91, 2.98, 2.99, 2.99]}, "next_atom_beyond_those_A": 3.94, "Voronoi_volume_A3": 17.9, "from_the_nearest_Sc_site_A": 2.82, "moment_muB": 0.21}, "host_atoms_well_off_their_sites": 2, "over_the_lowest_form_eV": {"r²SCAN": 1.88}}, {"form": "H", "atoms_between_sites": ["Al", "Al", "Al", "Sc"], "Sc_atom_farthest_off_a_site": {"height_A": -2.13, "neighbours_A": {"Al": [2.56, 2.56, 2.57, 2.57, 2.58, 2.58], "N": [2.61]}, "next_atom_beyond_those_A": 3.16, "Voronoi_volume_A3": 15.5, "from_the_nearest_Sc_site_A": 3.19}, "host_atoms_well_off_their_sites": 1, "over_the_lowest_form_eV": {"r²SCAN": 2.54}}], "main_hops": [{"hop": 1, "between_forms": ["C", "D"], "atoms_that_move_A": [["Al", 2.26], ["Al", 2.1], ["Sc", 2.04]], "Al_at_the_top": {"height_A": -2.38, "neighbours_A": {"Al": [2.45, 2.48, 2.51, 2.54, 2.9], "Sc": [2.69, 3.0, 3.03, 3.05, 3.15], "N": [3.05]}, "next_atom_beyond_those_A": 3.9, "Voronoi_volume_A3": 15.4}, "top_over_its_two_ends_eV": {"r²SCAN": [0.81, 0.7]}, "top_over_the_lowest_form_eV": {"r²SCAN": 2.47}}, {"hop": 2, "between_forms": ["G", "D"], "atoms_that_move_A": [["Al", 2.33], ["Al", 2.18], ["Al", 2.18], ["Al", 1.11]], "Al_at_the_top": {"height_A": -6.08, "neighbours_A": {"Al": [2.43, 2.51, 2.52, 2.54, 2.54, 2.83], "Sc": [3.02, 3.04, 3.05, 3.07]}, "next_atom_beyond_those_A": 4.01, "Voronoi_volume_A3": 15.0}, "top_over_its_two_ends_eV": {"r²SCAN": [0.6, 0.72]}, "top_over_the_lowest_form_eV": {"r²SCAN": 2.48}}, {"hop": 3, "between_forms": ["H", "G"], "atoms_that_move_A": [["Al", 2.06], ["Sc", 1.84], ["Al", 1.07]], "Al_at_the_top": {"height_A": -3.8, "neighbours_A": {"Al": [2.54, 2.54, 2.54, 2.55, 2.81], "Sc": [2.65, 3.04, 3.04, 3.05, 3.14]}, "next_atom_beyond_those_A": 3.95, "Voronoi_volume_A3": 15.7}, "top_over_its_two_ends_eV": {"r²SCAN": [0.21, 0.87]}, "top_over_the_lowest_form_eV": {"r²SCAN": 2.75}}], "lowest_route_along_[10-1]": {"hops_in_a_repeat": 6, "repeat_A": {"[10-1]": 2.89, "[-12-1]": 5.0}, "highest_hop": 3, "migration_barrier_eV": {"r²SCAN": 2.75, "PBEsol": 2.62, "RPBE": 2.51}}, "lowest_route_along_[-12-1]": {"hops_in_a_repeat": 6, "repeat_A": {"[10-1]": 2.89, "[-12-1]": 5.0}, "highest_hop": 3, "migration_barrier_eV": {"r²SCAN": 2.75, "PBEsol": 2.62, "RPBE": 2.51}}}], "result": {"in the perfect crystal": {"migration_barrier_eV": {"r²SCAN": 0.8, "PBEsol": 0.82, "RPBE": 0.79}}, "along [10-1]": {"migration_barrier_eV": {"r²SCAN": 2.75, "PBEsol": 2.62, "RPBE": 2.51}}, "along [-12-1]": {"migration_barrier_eV": {"r²SCAN": 2.75, "PBEsol": 2.62, "RPBE": 2.51}}, "segregation_energy_eV_negative_if_bound": {"r²SCAN": -2.06, "PBEsol": -1.94, "RPBE": -1.88}, "easiest_top_over_the_lowest_state_in_the_perfect_crystal_eV": {"r²SCAN": 0.7, "PBEsol": 0.68, "RPBE": 0.63}, "easiest_direction_less_the_perfect_crystal_eV": {"r²SCAN": 1.95, "PBEsol": 1.8, "RPBE": 1.73}, "agreement": "The methods agree on the sign. In r²SCAN, PBEsol and RPBE the migration barrier is higher along the interface. They span 0.22 eV, or 11% of the largest.", "with_the_segregation_energy_counted": {"about": "That difference plus the segregation energy is the change in the activation energy of the flux that this defect carries, while it's dilute and in equilibrium with the perfect crystal. A strongly bound one soon fills its sites, and then gains less. Another defect may carry more.", "easiest_direction_less_the_perfect_crystal_eV": {"r²SCAN": -0.1, "PBEsol": -0.14, "RPBE": -0.15}, "agreement": "The methods agree on the sign. In r²SCAN, PBEsol and RPBE that flux has a lower activation energy along the interface. They span 0.05 eV, or 33% of the largest."}, "log10_rates": {"about": "The common logarithm of (kT/h) exp(−E/kT), per second, with that migration barrier as E. The prefactor is assumed, and entropies and correlation are left out, so it may be off by a few powers of ten. It's for a defect that is already there.", "at_100_C": {"easiest direction": {"r²SCAN": -24.3, "PBEsol": -22.5, "RPBE": -21.0, "spread": 3.3}, "perfect crystal": {"r²SCAN": 2.1, "PBEsol": 1.8, "RPBE": 2.2, "spread": 0.4}}, "at_400_C": {"easiest direction": {"r²SCAN": -7.4, "PBEsol": -6.5, "RPBE": -5.6, "spread": 1.8}, "perfect crystal": {"r²SCAN": 7.2, "PBEsol": 7.0, "RPBE": 7.2, "spread": 0.2}}}}, "structures": {"of": "the Sc interstitial, at the interface, relaxed in r²SCAN", "cell_A": [[8.6688, 5.0049, 0.0], [-8.6688, 5.0049, 0.0], [-2.8896, 1.6683, 22.9648]], "interface_at_z_A": 11.48, "symbols": "Al Al Al Ta Ta Ta Ta N N N N Al Al Al Ta Ta Ta Ta N N N N Al Al Al Ta Ta Ta Ta N N N N Sc Sc Sc Al Al Al Al Al Al Al Al Al Al Al Al Al Al Al N N N N Ta Ta Ta Ta N N N N Ta Ta Ta Ta N N N N Al Al Al Al Al Al Al Al Al Al Al Al Al Al Al N N N N Ta Ta Ta Ta N N N N Ta Ta Ta Ta N N N N Al Al Al Al Al Al Al Al Al Al Al Al Al Al Al N N N N Ta Ta Ta Ta N N N N Ta Ta Ta Ta N N N N Sc Sc Sc Sc Sc Sc Sc Sc Sc Sc Sc Sc Sc Sc Sc Sc", "lowest_form_A": [[1.42, 2.52, 21.87], [-0.0, 4.97, 21.87], [-1.42, 2.52, 21.87], [-0.0, 1.66, 19.3], [1.45, 4.17, 19.3], [2.89, 1.67, 19.3], [-1.45, 4.17, 19.3], [-1.4, 5.86, 20.74], [-2.89, 3.28, 20.74], [-4.38, 5.86, 20.74], [-0.0, 3.34, 20.67], [-1.47, 7.52, 21.87], [-2.89, 9.98, 21.87], [-4.31, 7.52, 21.87], [-2.89, 6.67, 19.3], [-1.44, 9.18, 19.3], [-0.0, 6.67, 19.3], [-4.34, 9.18, 19.3], [-4.29, 10.87, 20.74], [-5.78, 8.29, 20.74], [-7.27, 10.87, 20.74], [-2.89, 8.34, 20.67], [4.31, 7.52, 21.87], [2.89, 9.98, 21.87], [1.47, 7.52, 21.87], [2.89, 6.67, 19.3], [4.34, 9.18, 19.3], [5.78, 6.67, 19.3], [1.44, 9.18, 19.3], [1.49, 10.87, 20.74], [-0.0, 8.29, 20.74], [-1.49, 10.87, 20.74], [2.89, 8.34, 20.67], [-2.89, 5.0, 22.12], [-5.78, 10.01, 22.12], [-0.0, 10.01, 22.12], [-1.47, 4.18, 1.4], [0.0, 1.63, 1.39], [1.49, 4.19, 1.4], [1.42, 2.48, 3.67], [-0.01, 4.99, 3.68], [-1.45, 2.49, 3.75], [4.36, 0.78, 6.07], [2.88, 3.02, 5.83], [1.44, 0.77, 6.08], [-1.52, 4.12, 8.5], [-0.06, 1.6, 8.48], [1.08, 3.93, 8.8], [1.49, 2.49, 10.98], [0.02, 5.04, 10.97], [-1.47, 2.49, 10.9], [-1.42, 5.8, 12.14], [-2.89, 3.29, 12.13], [-4.38, 5.85, 12.13], [-0.0, 3.33, 12.06], [-0.0, 1.67, 13.52], [1.45, 4.18, 13.52], [2.89, 1.67, 13.54], [-1.45, 4.16, 13.52], [-1.45, 5.84, 14.97], [-2.89, 3.34, 14.98], [-4.33, 5.84, 14.97], [0.0, 3.34, 14.97], [-0.0, 1.67, 16.41], [1.44, 4.17, 16.41], [2.89, 1.67, 16.42], [-1.45, 4.17, 16.41], [-1.45, 5.84, 17.85], [-2.89, 3.34, 17.86], [-4.33, 5.84, 17.86], [-0.0, 3.34, 17.85], [-4.37, 9.2, 1.4], [-2.88, 6.64, 1.4], [-1.41, 9.19, 1.39], [-1.43, 7.5, 3.74], [-2.86, 9.99, 3.67], [-4.3, 7.49, 3.67], [1.23, 5.96, 5.85], [-0.02, 8.35, 6.06], [-1.47, 5.85, 6.06], [-5.68, 9.96, 7.49], [-2.77, 6.55, 8.43], [-1.28, 9.14, 8.43], [-3.84, 8.89, 8.88], [-2.9, 10.1, 11.0], [-4.42, 7.47, 11.0], [-4.32, 10.86, 12.13], [-5.79, 8.32, 12.13], [-7.24, 10.85, 12.12], [-2.95, 8.38, 12.12], [-2.89, 6.67, 13.51], [-1.44, 9.18, 13.51], [-0.0, 6.67, 13.52], [-4.35, 9.18, 13.52], [-4.34, 10.84, 14.97], [-5.78, 8.35, 14.97], [-7.22, 10.84, 14.97], [-2.89, 8.34, 14.96], [-2.89, 6.67, 16.41], [-1.45, 9.18, 16.41], [-0.0, 6.67, 16.41], [-4.34, 9.18, 16.41], [-4.34, 10.84, 17.86], [-5.78, 8.35, 17.86], [-7.22, 10.84, 17.86], [-2.89, 8.34, 17.85], [1.42, 9.19, 1.4], [2.9, 6.63, 1.4], [4.37, 9.2, 1.39], [4.34, 7.54, 3.67], [2.9, 10.02, 3.75], [1.45, 7.53, 3.68], [7.28, 5.84, 6.08], [5.83, 8.38, 6.08], [4.61, 6.0, 5.82], [1.45, 9.26, 8.5], [2.92, 7.11, 8.8], [4.37, 9.26, 8.48], [4.37, 7.47, 10.99], [2.89, 10.04, 10.89], [1.43, 7.47, 10.97], [1.49, 10.87, 12.13], [0.05, 8.34, 12.14], [-1.47, 10.88, 12.13], [2.89, 8.35, 12.06], [2.89, 6.67, 13.52], [4.33, 9.18, 13.52], [5.78, 6.67, 13.54], [1.45, 9.18, 13.52], [1.44, 10.84, 14.98], [-0.0, 8.35, 14.97], [-1.44, 10.84, 14.97], [2.89, 8.34, 14.97], [2.89, 6.67, 16.41], [4.33, 9.18, 16.41], [5.78, 6.67, 16.42], [1.44, 9.18, 16.41], [1.44, 10.84, 17.86], [-0.0, 8.34, 17.85], [-1.44, 10.84, 17.86], [2.89, 8.34, 17.85], [2.9, 1.66, 1.29], [-2.88, 5.0, 3.71], [0.06, 3.36, 6.18], [2.91, 1.78, 8.44], [-2.92, 4.96, 10.8], [-0.0, 6.68, 1.29], [-5.77, 10.0, 3.74], [-2.96, 8.38, 6.17], [0.16, 6.58, 8.38], [-5.77, 10.0, 10.63], [5.79, 6.68, 1.29], [0.01, 10.01, 3.71], [2.9, 8.28, 6.18], [5.69, 6.6, 8.44], [0.02, 10.05, 10.8], [-1.45, 7.51, 10.89]], "top_of_the_easiest_route_A": [[1.42, 2.52, 21.87], [0.0, 4.97, 21.87], [-1.42, 2.52, 21.87], [0.0, 1.66, 19.3], [1.45, 4.17, 19.3], [2.89, 1.67, 19.3], [-1.45, 4.17, 19.3], [-1.4, 5.86, 20.74], [-2.89, 3.28, 20.74], [-4.38, 5.86, 20.74], [0.0, 3.34, 20.67], [-1.47, 7.52, 21.87], [-2.89, 9.98, 21.87], [-4.31, 7.52, 21.87], [-2.89, 6.67, 19.3], [-1.44, 9.18, 19.3], [0.0, 6.67, 19.3], [-4.34, 9.18, 19.3], [-4.29, 10.87, 20.74], [-5.78, 8.29, 20.74], [-7.27, 10.87, 20.74], [-2.89, 8.34, 20.67], [4.31, 7.52, 21.87], [2.89, 9.98, 21.87], [1.47, 7.52, 21.87], [2.89, 6.67, 19.3], [4.34, 9.18, 19.3], [5.78, 6.67, 19.3], [1.44, 9.18, 19.3], [1.49, 10.87, 20.74], [0.0, 8.29, 20.74], [-1.49, 10.87, 20.74], [2.89, 8.34, 20.67], [-2.89, 5.0, 22.12], [-5.78, 10.01, 22.12], [0.0, 10.01, 22.12], [-1.53, 4.17, 1.38], [-0.05, 1.6, 1.39], [1.42, 4.15, 1.4], [1.38, 2.45, 3.71], [-0.07, 4.98, 3.72], [-1.5, 2.49, 3.66], [4.21, 0.78, 5.98], [2.78, 3.26, 5.98], [1.4, 0.81, 6.08], [-1.48, 4.09, 8.5], [0.06, 1.91, 8.68], [1.32, 4.25, 8.51], [1.49, 2.46, 10.95], [0.05, 5.03, 10.92], [-1.46, 2.53, 10.95], [-1.39, 5.84, 12.14], [-2.88, 3.33, 12.11], [-4.35, 5.87, 12.12], [0.02, 3.35, 12.04], [0.02, 1.67, 13.52], [1.47, 4.18, 13.51], [2.9, 1.67, 13.53], [-1.43, 4.18, 13.52], [-1.44, 5.84, 14.98], [-2.88, 3.35, 14.97], [-4.32, 5.84, 14.97], [0.01, 3.34, 14.96], [0.01, 1.67, 16.41], [1.45, 4.17, 16.41], [2.9, 1.67, 16.41], [-1.44, 4.18, 16.41], [-1.44, 5.84, 17.86], [-2.89, 3.34, 17.86], [-4.33, 5.84, 17.86], [0.0, 3.34, 17.85], [-4.42, 9.16, 1.38], [-2.94, 6.61, 1.38], [-1.46, 9.17, 1.4], [-1.54, 7.45, 3.67], [-2.98, 9.95, 3.67], [-4.39, 7.47, 3.7], [1.38, 5.76, 6.1], [-0.04, 8.04, 5.82], [-1.49, 5.74, 5.99], [-4.78, 9.32, 8.15], [-2.99, 6.22, 8.15], [-0.59, 9.67, 7.69], [-1.3, 7.44, 11.11], [-2.87, 10.17, 11.11], [-4.4, 7.47, 10.95], [-4.31, 10.89, 12.14], [-5.76, 8.32, 12.12], [-7.22, 10.86, 12.11], [-2.87, 8.35, 12.07], [-2.88, 6.68, 13.52], [-1.42, 9.19, 13.53], [0.03, 6.67, 13.55], [-4.32, 9.18, 13.52], [-4.33, 10.85, 14.98], [-5.77, 8.35, 14.97], [-7.2, 10.84, 14.97], [-2.88, 8.35, 14.97], [-2.88, 6.68, 16.41], [-1.44, 9.18, 16.42], [0.01, 6.68, 16.42], [-4.33, 9.18, 16.41], [-4.33, 10.84, 17.86], [-5.78, 8.35, 17.86], [-7.22, 10.84, 17.86], [-2.88, 8.34, 17.85], [1.36, 9.17, 1.39], [2.84, 6.6, 1.38], [4.31, 9.16, 1.4], [4.28, 7.46, 3.72], [2.81, 9.98, 3.71], [1.41, 7.46, 3.66], [6.94, 5.95, 5.82], [5.68, 8.32, 6.1], [4.22, 5.85, 5.99], [1.69, 9.1, 8.68], [2.8, 6.68, 8.5], [4.34, 9.03, 8.51], [4.38, 7.54, 10.92], [2.87, 10.07, 10.95], [1.46, 7.48, 10.95], [1.47, 10.86, 12.11], [0.05, 8.32, 12.16], [-1.44, 10.9, 12.16], [2.91, 8.35, 12.04], [2.91, 6.68, 13.52], [4.35, 9.19, 13.51], [5.79, 6.7, 13.55], [1.46, 9.19, 13.52], [1.45, 10.85, 14.97], [0.02, 8.35, 14.98], [-1.43, 10.85, 14.98], [2.9, 8.35, 14.96], [2.9, 6.68, 16.41], [4.34, 9.18, 16.41], [5.79, 6.68, 16.42], [1.46, 9.18, 16.41], [1.45, 10.84, 17.86], [0.0, 8.35, 17.86], [-1.44, 10.84, 17.86], [2.89, 8.34, 17.85], [2.84, 1.64, 1.3], [-2.97, 4.95, 3.69], [-0.09, 3.26, 6.13], [2.92, 1.69, 8.45], [-2.88, 5.08, 10.72], [-0.05, 6.64, 1.28], [-5.86, 9.97, 3.69], [-2.95, 8.3, 6.13], [-0.13, 6.76, 8.47], [-5.71, 9.99, 10.72], [5.72, 6.65, 1.28], [-0.07, 9.97, 3.72], [2.78, 8.3, 6.13], [5.79, 6.51, 8.47], [-0.08, 9.96, 10.68], [-2.52, 8.56, 9.12]]}, "notes_on_the_results": {"doubts": ["For the Sc interstitial, at the interface: its lowest form has an atom on another element's site, and might come apart.", "For the Sc interstitial, at the interface: its route along [10-1] passes a form with an atom on another element's site, and such routes weren't sought systematically.", "For the Sc interstitial, at the interface: its route along [-12-1] passes a form with an atom on another element's site, and such routes weren't sought systematically.", "For the Sc interstitial, at the interface: it probably lies lower just beyond the searched zone, so it may not stay at the interface.", "For the Sc interstitial, in the perfect crystal: its lowest form has an atom on another element's site, and might come apart.", "For the Sc interstitial, in the perfect crystal: its route in any direction passes a form with an atom on another element's site, and such routes weren't sought systematically."]}, "run_times": ["search for forms and paths on the learned potential PET-MAD, 2 runs (157 atoms): 1,160 to 6,468 s each on 16 vCPUs (AMD EPYC, Intel Xeon).", "r²SCAN relaxations of forms, paths and saddles in the DFT code, 38 runs (109 to 157 atoms): 108 to 3,598 s each on 8 vCPUs (AMD EPYC, Intel Xeon).", "search for forms and paths on the learned potential PET-MAD, 13 runs (109 to 157 atoms): 2 to 2,661 s each on 8 vCPUs (AMD EPYC, Intel Xeon).", "r²SCAN single point, with a search for lower electronic states, in the DFT code, 3 runs (157 atoms): 1,002 to 2,326 s each on 16 vCPUs (Intel Xeon, Intel Xeon 6975P-C).", "r²SCAN single point, with a search for lower electronic states, in the DFT code, 8 runs (157 atoms): 47 to 82 s each on one H100.", "PBEsol stresses of the perfect crystal, for its lattice, in the DFT code (4 atoms): 5 s on 16 vCPUs (AMD EPYC).", "PBEsol single point, with a search for lower electronic states, in the DFT code, 2 runs (157 atoms): 24 to 25 s each on one H100.", "RPBE stresses of the perfect crystal, for its lattice, in the DFT code (4 atoms): 5 s on 16 vCPUs (AMD EPYC).", "RPBE single point, with a search for lower electronic states, in the DFT code, 2 runs (157 atoms): 27 to 28 s each on one H100.", "r²SCAN single point, with a search for lower electronic states, in the DFT code (156 atoms): 55 s on one H200.", "PBEsol single point, with a search for lower electronic states, in the DFT code (156 atoms): 21 s on one H200.", "RPBE single point, with a search for lower electronic states, in the DFT code (156 atoms): 22 s on one H200.", "r²SCAN single point, with a search for lower electronic states, in the DFT code, 11 runs (108 to 109 atoms): 396 to 2,629 s each on 8 vCPUs (AMD EPYC, Intel Xeon).", "PBEsol single point, with a search for lower electronic states, in the DFT code, 3 runs (108 to 109 atoms): 115 to 706 s each on 8 vCPUs (AMD EPYC, Intel Xeon).", "RPBE single point, with a search for lower electronic states, in the DFT code, 3 runs (108 to 109 atoms): 118 to 187 s each on 8 vCPUs (AMD EPYC)."]}